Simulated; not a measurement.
{"formula": "CaAg3In3", "space_group": "Pmmn", "property": "plasma frequency and Fermi velocity", "method": {"name": "r²SCAN", "program": "The DFT code and BoltzTraP2 26.3.1", "known_error": "In our tests on 28 metals, its plasma frequencies missed the measured ones by 13% in the median and were mostly too high, most of all in the magnets Fe and FeSn, at 1.7 and 2.6 times the measured."}, "notes": ["BoltzTraP2 interpolated the bands from 1962 irreducible k-points. The sums over the Fermi surface are at 300 K, without spin–orbit coupling. The plasma frequency is Drude's, unscreened. All electrons are taken to have one mean free path λ, which isn't calculated. Correlations that make electrons heavier are left out."], "structure": {"origin_choice": 2, "cell": {"a": 4.611, "b": 7.666, "c": 9.134}, "sites": [["Ca", "2a", 0.25, 0.25, 0.2437], ["Ag", "2b", 0.25, 0.75, 0.4539], ["Ag", "4e", 0.25, 0.0294, 0.9193], ["In", "2b", 0.25, 0.75, 0.1326], ["In", "4e", 0.25, 0.0519, 0.6196]], "relaxed_in": "r²SCAN", "starting_structure": "a guess, made by putting other elements into a structure that a learned potential had relaxed, and scaling its cell"}, "values": {"plasma_frequency_eV": 4.73, "rms_fermi_velocity_1e5_m_per_s": 8.36, "resistivity_times_mean_free_path_1e-16_ohm_m2": 19.4, "lowest_plasma_frequency_eV": 4.13, "highest_plasma_frequency_eV": 5.55, "resistivity_times_mean_free_path_along_best_axis_1e-16_ohm_m2": 14.0, "resistivity_times_mean_free_path_along_worst_axis_1e-16_ohm_m2": 25.9}, "ground_state": {"method": "r²SCAN", "program": "dft", "energy_above_hull_meV_per_atom": 48, "magnetic_order": "none"}, "notes_on_the_results": {"notes": ["The plasma frequency is 5.55 eV along a, 4.39 along b and 4.13 along c, with a root mean square of 4.73. On their own k-mesh, these sums have 0.28 states per eV and atom at the Fermi level.", "The resistivity times λ is 14.0 × 10⁻¹⁶ Ω m² along a, 22.7 along b and 25.9 along c, with a harmonic mean of 19.4."]}, "run_times": {"this_property": ["r²SCAN single point with band energies, 11 runs (14 atoms, 144 k-points): from 9 s (bands at 54 k-points) to 78 s (bands at 762 k-points) on 16 vCPUs, summing to 6.4 min.", "BoltzTraP2, band interpolation and Boltzmann transport, 5 runs (14 atoms): from 5 s (8 bands, 54 irreducible k-points) to 29 s (10 bands, 1,962 irreducible k-points) on 4 vCPUs (AMD EPYC), summing to 56 s.", "Together these used 1.8 vCPU-hours."]}}